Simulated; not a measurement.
{"material": "C2/m Ni₃Sn₄(001) on Pm-3m Mg₃NF₃(100)", "family": "metals on semiconductors and insulators", "design": {"substrate": "Mg3NF3", "film": "Ni3Sn4", "fit": 1}, "method": "One abrupt interface between two stoichiometric slabs in vacuum, at 0 K, with the film strained to the substrate. Indices are on the axes of each space group's standard setting. Each crystal was relaxed beforehand in r²SCAN+rVV10 in VASP. The learned potential PET-MAD ranked its faces and endings, and with D3 chose the arrangement, and but for magnetic metals and some other magnets set the film's thinning and inner displacements and each slab's far face, which DFT holds as they are. r²SCAN+rVV10 in our DFT code (PAW, 480 eV, dipole correction) relaxed up to 6 Å on each side of the interface, and the same atoms of each slab alone, for up to three pairs of endings. The values are those of the pair with the highest work of separation less the cost of its two cuts, which is the potential's less what the bare slabs gain in DFT. Band edges are those of the unstrained bulk crystals in HSE06, plus any spin–orbit shift from r²SCAN in VASP, lined up by the atoms' potentials in each slab's middle, and followed to the interface along any field there.", "check_against_measurements": {"summary": "The barriers were compared with published measurements on 249 pairs, whatever face was measured and with a pair's two barriers related by its measured gap, and were 0.45 eV off for electrons and 0.53 for holes (root mean square), with the largest misses on wide gaps. Their differences between two substrates under one metal beat predicting none, though for electrons only narrowly without the gaps of over 5 eV, but those between two metals on one substrate didn't: they were 0.44 eV off against 0.38, though 70% of those measured at 0.2 eV or more had the right sign. The works were compared with those of 62 pairs, mostly from liquid drops on ceramics or glass and then raised by 28% (the median by which the solid metals' calculated surface energies exceed their liquids' measured surface tensions), and were 0.76 J/m² too high on average, most of all on nitrides, SiC and diamond, and their differences were worse than predicting none (1.04 against 0.54 J/m²). The dipole is unchecked. Where two metals' barriers were calculated to differ by 0.65 eV or more, the measured difference was typically a third of that, so a ranking of metals is the calculation's, and may not hold in real contacts. The 25 electron barriers that were calculated at 0.6 eV or less, with 1.5 eV or more for holes, were 0.5 eV too low on average. About a fifth of the library was added after this comparison: most of its magnets, ordered alloys and semimetals, every crystal of over 24 atoms, and those with Pr, Nd or a noble gas. Eleven electron barriers with those metals, seven of them Cr's, were then 0.77 eV off, or 0.43 without Cr on BN, which was 2.2 eV too low. Three more were stopped unfinished.", "properties": {"electron barrier": {"bar": "missed, with an error in a change of substrate of 0.63 eV, against a bar of 0.40 and 1.31 for predicting no change", "least_change_taken_as_resolved": "0.65 eV"}, "hole barrier": {"bar": "missed, with an error in a change of substrate of 0.80 eV, against a bar of 0.40 and 1.71 for predicting no change", "least_change_taken_as_resolved": "0.8 eV"}}, "failed": {"a barrier's change between two metals on one substrate": "an error of 0.44 eV, against a bar of 0.40 and 0.38 for predicting no change", "work of separation": "an error in a change of 1.04 J/m², against a bar of 0.45 and 0.54 for predicting no change"}}, "known_limit": "Against measurements of liquid metals on crystals with a gap, this method's works of separation did worse than predicting no change. They are those of ideal, clean faces, and can be many times the measured ones, above all on diamond, SiC and nitrides.", "warnings": ["Nothing tests how far the two crystals would react in time, or whether this interface could be grown. Other faces, endings or oxygen contents can give very different values."], "substrate": {"formula": "Mg3NF3", "space_group": "Pm-3m", "lattice_lengths_A": [4.181, 4.181, 4.181], "face": "(100)", "cells_in_the_ending": 1, "outer_planes_before_relaxing": "Mg₂NF, MgF₂ at 2.1 Å", "on_the_relaxed_bare_face": "each element's outermost atom lies at a depth of 0.0 Å for F, 0.2 Å for Mg and 0.2 Å for N", "hse06_gap_eV": 5.48, "r2scan_rvv10_gap_without_spin_orbit_coupling_eV": 4.52, "spin_orbit_coupling_included": false, "bare_ionisation_energy_eV": 6.04, "bare_electron_affinity_eV": 0.56}, "film": {"formula": "Ni3Sn4", "space_group": "C2/m", "lattice_lengths_A": [12.135, 4.041, 5.201], "face": "(001)", "cells_in_the_ending": 1, "outer_planes_before_relaxing": "NiSn, Sn at 0.7 Å, Ni at 1.7 Å, Sn at 2.6 Å", "on_the_relaxed_bare_face": "each element's outermost atom lies at a depth of 0.0 Å for Sn and 0.1 Å for Ni", "note": "The lattice lengths are the unstrained crystal's, and the bare levels the strained film's.", "bare_work_function_eV": 4.45}, "fit": "3 cells of Ni₃Sn₄(001) on 4 of Mg₃NF₃(100), with [130] along [010], in 69.9 Å² and 203 atoms; the film is strained by −2.4% and −2.5% in the plane and +2.5% along its normal", "values": {"electron_barrier_eV": 2.53, "hole_barrier_eV": 2.95, "work_of_separation_J_per_m2": 0.68, "shortest_distance_across_A": 2.32, "interface_dipole_eV": 1.36}, "standard_errors": {}, "definitions": {"electron_barrier_eV": "The substrate's conduction edge less the Fermi level.", "hole_barrier_eV": "The Fermi level less the substrate's valence edge.", "work_of_separation_J_per_m2": "The energy to part the interface into two relaxed slabs, with the film still strained.", "shortest_distance_across_A": "The shortest distance between an atom of the substrate and one of the film.", "interface_dipole_eV": "How far joining raises the film's levels against the substrate's, from where a common vacuum level puts them."}, "search": ["the learned potential PET-MAD, with D3's dispersion, relaxed 32 placings of 2 pairs of endings, and has a work of separation of 0.80 J/m² for this one", "Mg₃NF₃ ends, before relaxing and in one cell of its face, in Mg₂NF, MgF₂ at 2.1 Å", "Ni₃Sn₄ ends, before relaxing and in one cell of its face, in NiSn, Sn at 0.7 Å, Ni at 1.7 Å, Sn at 2.6 Å"], "other_endings": ["in the same DFT with Mg₃NF₃ ending in MgF₂, Mg₂NF at 2.1 Å, which ranks 0.26 J/m² behind: electron barrier 4.11 eV, hole barrier 1.38 eV, dipole +0.50 eV and work of separation 0.42 J/m², with a bare ionisation energy of 5.32 eV for Mg₃NF₃ and Ni–F nearest across (its joined cell's furthest atom, of Ni, moved 0.30 Å)"], "bonding": "shortest distance across 2.32 Å (Ni–N, the film's atom first); contacts within 1.17 times their covalent radii and 0.7 Å of both atoms' shortest: Ni–Mg 5.7 per nm² at 2.71–2.93 Å, Sn–Mg 8.6 per nm² at 2.94–3.15 Å", "structure": {"cell_A": [[8.362, 0.0, 0.0], [0.0, 8.362, 0.0], [0.0, 0.0, 48.0]], "symbols": "Mg F F Mg Mg N F Mg F F Mg Mg N F Mg F F Mg Mg N F Mg F F Mg Mg N F Mg F F Mg Mg N F Mg F F Mg Mg N F Mg F F Mg Mg N F Mg F F Mg Mg N F Mg F F Mg Mg N F Mg F F Mg Mg N F Mg F F Mg Mg N F Mg F F Mg Mg N F Mg F F Mg Mg N F Mg F F Mg Mg N F Mg F F Mg Mg N F Mg F F Mg Mg N F Mg F F Mg Mg N F Mg F F Mg Mg N F Mg F F Mg Mg N F Mg F F Mg Mg N F Ni Sn Sn Ni Sn Sn Ni Ni Sn Sn Ni Sn Sn Ni Ni Sn Sn Ni Sn Sn Ni Ni Sn Sn Ni Sn Sn Ni Ni Sn Sn Ni Sn Sn Ni Ni Sn Sn Ni Sn Sn Ni Ni Sn Sn Ni Sn Sn Ni Ni Sn Sn Ni Sn Sn Ni Ni Sn Sn Ni Sn Sn Ni", "substrate_atoms": 140, "positions_from_the_learned_potential_A": [[2.09, 2.09, 6.61], [2.08, 8.36, 6.54], [8.36, 2.09, 6.54], [8.36, 2.09, 8.64], [2.09, 8.36, 8.64], [2.09, 2.09, 8.67], [8.36, 8.36, 8.68], [2.09, 2.09, 10.76], [2.09, 8.36, 10.76], [8.36, 2.09, 10.76], [0.0, 2.09, 12.85], [2.09, 0.0, 12.85], [2.09, 2.09, 12.85], [0.0, 0.0, 12.85], [2.09, 2.09, 14.94], [2.09, 0.0, 14.94], [0.0, 2.09, 14.94], [0.0, 2.09, 17.03], [2.09, 0.0, 17.03], [2.09, 2.09, 17.03], [0.0, 0.0, 17.03], [2.09, 2.09, 19.12], [2.09, 0.0, 19.12], [0.0, 2.09, 19.12], [0.0, 2.09, 21.22], [2.09, 8.36, 21.21], [2.1, 2.08, 21.23], [0.0, 0.01, 21.23], [2.13, 2.06, 23.31], [2.11, 0.02, 23.39], [0.03, 2.06, 23.31], [8.35, 2.09, 25.33], [2.09, 8.34, 25.55], [2.08, 2.11, 25.57], [0.04, 0.01, 25.35], [2.09, 6.27, 6.61], [2.08, 4.18, 6.54], [8.36, 6.27, 6.54], [8.36, 6.27, 8.64], [2.09, 4.18, 8.64], [2.09, 6.27, 8.67], [8.36, 4.18, 8.68], [2.09, 6.27, 10.76], [2.09, 4.18, 10.76], [8.36, 6.27, 10.76], [0.0, 6.27, 12.85], [2.09, 4.18, 12.85], [2.09, 6.27, 12.85], [0.0, 4.18, 12.85], [2.09, 6.27, 14.94], [2.09, 4.18, 14.94], [0.0, 6.27, 14.94], [0.0, 6.27, 17.03], [2.09, 4.18, 17.03], [2.09, 6.27, 17.03], [0.0, 4.18, 17.03], [2.09, 6.27, 19.12], [2.09, 4.18, 19.12], [0.0, 6.27, 19.12], [0.0, 6.28, 21.22], [2.09, 4.18, 21.22], [2.09, 6.28, 21.22], [0.01, 4.18, 21.24], [2.07, 6.3, 23.32], [2.12, 4.15, 23.32], [0.02, 6.3, 23.29], [8.34, 6.25, 25.46], [2.1, 4.2, 25.34], [2.08, 6.24, 25.47], [0.01, 4.17, 25.11], [6.27, 2.09, 6.61], [6.27, 8.36, 6.54], [4.18, 2.09, 6.54], [4.18, 2.09, 8.64], [6.27, 8.36, 8.64], [6.27, 2.09, 8.67], [4.18, 8.36, 8.68], [6.27, 2.09, 10.76], [6.27, 8.36, 10.76], [4.18, 2.09, 10.76], [4.18, 2.09, 12.85], [6.27, 0.0, 12.85], [6.27, 2.09, 12.85], [4.18, 0.0, 12.85], [6.27, 2.09, 14.94], [6.27, 0.0, 14.94], [4.18, 2.09, 14.94], [4.18, 2.09, 17.03], [6.27, 0.0, 17.03], [6.27, 2.09, 17.03], [4.18, 0.0, 17.03], [6.27, 2.09, 19.12], [6.27, 0.0, 19.12], [4.18, 2.09, 19.12], [4.18, 2.09, 21.21], [6.27, 0.01, 21.22], [6.27, 2.09, 21.22], [4.18, 0.0, 21.24], [6.24, 2.12, 23.32], [6.26, 0.05, 23.32], [4.17, 2.08, 23.39], [4.21, 2.1, 25.56], [6.28, 8.34, 25.39], [6.31, 2.11, 25.48], [4.17, 0.03, 25.36], [6.27, 6.27, 6.61], [6.27, 4.18, 6.54], [4.18, 6.27, 6.54], [4.18, 6.27, 8.64], [6.27, 4.18, 8.64], [6.27, 6.27, 8.67], [4.18, 4.18, 8.68], [6.27, 6.27, 10.76], [6.27, 4.18, 10.76], [4.18, 6.27, 10.76], [4.18, 6.27, 12.85], [6.27, 4.18, 12.85], [6.27, 6.27, 12.85], [4.18, 4.18, 12.85], [6.27, 6.27, 14.94], [6.27, 4.18, 14.94], [4.18, 6.27, 14.94], [4.18, 6.27, 17.03], [6.27, 4.18, 17.03], [6.27, 6.27, 17.03], [4.18, 4.18, 17.03], [6.27, 6.27, 19.12], [6.27, 4.18, 19.12], [4.18, 6.27, 19.12], [4.18, 6.27, 21.22], [6.27, 4.18, 21.21], [6.27, 6.28, 21.22], [4.18, 4.18, 21.23], [6.29, 6.26, 23.29], [6.24, 4.16, 23.3], [4.15, 6.28, 23.32], [4.21, 6.28, 25.4], [6.3, 4.21, 25.44], [6.28, 6.27, 25.34], [4.18, 4.14, 25.34], [5.42, 7.09, 41.32], [5.67, 1.27, 41.46], [2.36, 1.8, 40.95], [3.94, 0.21, 39.85], [5.59, 6.94, 38.84], [5.06, 1.89, 38.28], [2.48, 1.68, 38.13], [3.63, 3.32, 36.46], [6.61, 0.34, 36.33], [3.3, 0.86, 35.69], [4.91, 7.59, 34.73], [3.73, 3.19, 33.76], [6.0, 0.91, 33.12], [3.41, 0.72, 33.0], [4.58, 2.34, 31.32], [1.97, 2.16, 31.2], [4.26, 8.22, 30.69], [5.91, 6.58, 29.75], [4.6, 2.18, 28.66], [6.96, 8.29, 28.23], [4.43, 8.06, 28.2], [8.21, 1.52, 41.32], [0.1, 4.06, 41.46], [5.15, 4.59, 40.95], [6.73, 3.0, 39.85], [0.01, 1.36, 38.84], [7.85, 4.67, 38.28], [5.27, 4.46, 38.13], [6.41, 6.11, 36.46], [1.03, 3.13, 36.33], [6.09, 3.65, 35.69], [7.7, 2.02, 34.73], [6.52, 5.97, 33.76], [0.43, 3.7, 33.12], [6.19, 3.51, 33.0], [7.36, 5.12, 31.28], [4.72, 4.9, 31.22], [7.0, 2.73, 30.43], [0.32, 1.16, 29.53], [7.44, 5.04, 28.43], [1.35, 2.79, 27.84], [6.96, 2.49, 27.61], [2.64, 4.3, 41.32], [2.88, 6.85, 41.46], [7.93, 7.37, 40.95], [1.16, 5.79, 39.85], [2.8, 4.15, 38.84], [2.27, 7.46, 38.28], [8.06, 7.25, 38.13], [0.84, 0.54, 36.46], [3.82, 5.91, 36.33], [0.51, 6.43, 35.69], [2.12, 4.81, 34.73], [0.94, 0.4, 33.76], [3.21, 6.49, 33.12], [0.62, 6.29, 33.0], [1.78, 7.91, 31.32], [7.59, 7.77, 31.22], [1.4, 5.49, 30.45], [2.97, 3.81, 29.55], [1.94, 7.88, 28.66], [4.2, 5.53, 28.23], [1.63, 5.48, 27.69]], "relaxed_positions_A": [[2.09, 2.09, 6.61], [2.08, 8.36, 6.54], [8.36, 2.09, 6.54], [8.36, 2.09, 8.64], [2.09, 8.36, 8.64], [2.09, 2.09, 8.67], [8.36, 8.36, 8.68], [2.09, 2.09, 10.76], [2.09, 8.36, 10.76], [8.36, 2.09, 10.76], [0.0, 2.09, 12.85], [2.09, 0.0, 12.85], [2.09, 2.09, 12.85], [0.0, 0.0, 12.85], [2.09, 2.09, 14.94], [2.09, 0.0, 14.94], [0.0, 2.09, 14.94], [0.0, 2.09, 17.03], [2.09, 0.0, 17.03], [2.09, 2.09, 17.03], [0.0, 0.0, 17.03], [2.09, 2.09, 19.12], [2.09, 0.0, 19.12], [0.0, 2.09, 19.12], [0.0, 2.09, 21.23], [2.09, 8.36, 21.22], [2.1, 2.08, 21.23], [0.0, 0.0, 21.21], [2.12, 2.06, 23.33], [2.1, 0.01, 23.38], [0.03, 2.05, 23.32], [8.35, 2.08, 25.34], [2.1, 8.33, 25.57], [2.07, 2.11, 25.56], [0.04, 0.0, 25.37], [2.09, 6.27, 6.61], [2.08, 4.18, 6.54], [8.36, 6.27, 6.54], [8.36, 6.27, 8.64], [2.09, 4.18, 8.64], [2.09, 6.27, 8.67], [8.36, 4.18, 8.68], [2.09, 6.27, 10.76], [2.09, 4.18, 10.76], [8.36, 6.27, 10.76], [0.0, 6.27, 12.85], [2.09, 4.18, 12.85], [2.09, 6.27, 12.85], [0.0, 4.18, 12.85], [2.09, 6.27, 14.94], [2.09, 4.18, 14.94], [0.0, 6.27, 14.94], [0.0, 6.27, 17.03], [2.09, 4.18, 17.03], [2.09, 6.27, 17.03], [0.0, 4.18, 17.03], [2.09, 6.27, 19.12], [2.09, 4.18, 19.12], [0.0, 6.27, 19.12], [0.0, 6.27, 21.22], [2.09, 4.18, 21.23], [2.09, 6.27, 21.22], [0.0, 4.18, 21.23], [2.07, 6.3, 23.33], [2.13, 4.15, 23.32], [0.02, 6.3, 23.29], [8.34, 6.25, 25.45], [2.1, 4.2, 25.35], [2.07, 6.24, 25.47], [0.01, 4.17, 25.13], [6.27, 2.09, 6.61], [6.27, 8.36, 6.54], [4.18, 2.09, 6.54], [4.18, 2.09, 8.64], [6.27, 8.36, 8.64], [6.27, 2.09, 8.67], [4.18, 8.36, 8.68], [6.27, 2.09, 10.76], [6.27, 8.36, 10.76], [4.18, 2.09, 10.76], [4.18, 2.09, 12.85], [6.27, 0.0, 12.85], [6.27, 2.09, 12.85], [4.18, 0.0, 12.85], [6.27, 2.09, 14.94], [6.27, 0.0, 14.94], [4.18, 2.09, 14.94], [4.18, 2.09, 17.03], [6.27, 0.0, 17.03], [6.27, 2.09, 17.03], [4.18, 0.0, 17.03], [6.27, 2.09, 19.12], [6.27, 0.0, 19.12], [4.18, 2.09, 19.12], [4.18, 2.09, 21.22], [6.27, 0.01, 21.23], [6.27, 2.09, 21.23], [4.18, 0.0, 21.23], [6.25, 2.11, 23.33], [6.26, 0.04, 23.32], [4.17, 2.08, 23.39], [4.21, 2.09, 25.58], [6.27, 8.35, 25.41], [6.31, 2.11, 25.48], [4.17, 0.02, 25.36], [6.27, 6.27, 6.61], [6.27, 4.18, 6.54], [4.18, 6.27, 6.54], [4.18, 6.27, 8.64], [6.27, 4.18, 8.64], [6.27, 6.27, 8.67], [4.18, 4.18, 8.68], [6.27, 6.27, 10.76], [6.27, 4.18, 10.76], [4.18, 6.27, 10.76], [4.18, 6.27, 12.85], [6.27, 4.18, 12.85], [6.27, 6.27, 12.85], [4.18, 4.18, 12.85], [6.27, 6.27, 14.94], [6.27, 4.18, 14.94], [4.18, 6.27, 14.94], [4.18, 6.27, 17.03], [6.27, 4.18, 17.03], [6.27, 6.27, 17.03], [4.18, 4.18, 17.03], [6.27, 6.27, 19.12], [6.27, 4.18, 19.12], [4.18, 6.27, 19.12], [4.18, 6.27, 21.23], [6.27, 4.18, 21.22], [6.27, 6.27, 21.22], [4.18, 4.18, 21.22], [6.28, 6.26, 23.29], [6.24, 4.16, 23.29], [4.14, 6.28, 23.32], [4.2, 6.28, 25.42], [6.29, 4.21, 25.45], [6.27, 6.27, 25.33], [4.18, 4.14, 25.37], [5.43, 7.08, 41.34], [5.68, 1.27, 41.48], [2.36, 1.79, 40.97], [3.95, 0.2, 39.87], [5.59, 6.93, 38.86], [5.07, 1.88, 38.3], [2.49, 1.67, 38.15], [3.63, 3.32, 36.48], [6.61, 0.33, 36.35], [3.3, 0.85, 35.71], [4.91, 7.59, 34.75], [3.74, 3.18, 33.78], [6.01, 0.91, 33.14], [3.41, 0.71, 33.02], [4.57, 2.36, 31.35], [1.96, 2.17, 31.21], [4.26, 8.23, 30.7], [5.91, 6.58, 29.81], [4.62, 2.17, 28.68], [6.95, 8.28, 28.27], [4.43, 8.06, 28.22], [8.22, 1.51, 41.34], [0.1, 4.05, 41.48], [5.15, 4.58, 40.97], [6.74, 2.99, 39.87], [0.02, 1.35, 38.86], [7.85, 4.67, 38.3], [5.27, 4.46, 38.15], [6.42, 6.1, 36.48], [1.04, 3.12, 36.35], [6.09, 3.64, 35.71], [7.7, 2.01, 34.75], [6.52, 5.96, 33.78], [0.43, 3.69, 33.14], [6.2, 3.5, 33.02], [7.36, 5.13, 31.3], [4.71, 4.9, 31.24], [7.01, 2.73, 30.45], [0.33, 1.14, 29.56], [7.45, 5.04, 28.45], [1.36, 2.77, 27.87], [7.0, 2.48, 27.66], [2.64, 4.3, 41.34], [2.89, 6.84, 41.48], [7.94, 7.37, 40.97], [1.16, 5.78, 39.87], [2.8, 4.14, 38.86], [2.28, 7.45, 38.3], [8.06, 7.24, 38.15], [0.84, 0.53, 36.48], [3.82, 5.91, 36.35], [0.52, 6.42, 35.71], [2.13, 4.8, 34.75], [0.95, 0.39, 33.78], [3.22, 6.48, 33.14], [0.62, 6.28, 33.02], [1.77, 7.92, 31.35], [7.58, 7.78, 31.24], [1.4, 5.48, 30.47], [2.99, 3.8, 29.57], [1.95, 7.86, 28.68], [4.2, 5.54, 28.27], [1.63, 5.46, 27.74]], "largest_force_eV_per_A": 0.019}, "run_times": ["structure search with the learned potential PET-MAD and D3 (203 atoms): 389 s on 16 vCPUs (AMD EPYC).", "r²SCAN+rVV10 potentials and edges of a bulk crystal in our DFT code (7 atoms): 17 s on 16 vCPUs (Intel Xeon).", "HSE06 band edges of a bulk crystal in our DFT code (7 atoms): 4 s on 16 vCPUs (Intel Xeon).", "r²SCAN+rVV10 relaxation of a slab in our DFT code, 5 runs (63 to 203 atoms): 51 to 640 s each on 16 vCPUs (AMD EPYC, Intel Xeon).", "r²SCAN+rVV10 single point of a slab in our DFT code, 5 runs (63 to 203 atoms): 97 to 631 s each on 16 vCPUs (AMD EPYC, Intel Xeon)."]}